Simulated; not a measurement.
{"formula": "Ti2Mo2Rh", "space_group": "I4/mmm", "property": "orbital make-up of the electronic states", "method": {"name": "r²SCAN, with Löwdin's projections of the states", "program": "our DFT code", "known_error": "In our tests on 61 crystals, our DFT code and VASP agreed within 0.05 eV on a centre and 1 point on a share nine times in ten, but another choice of orbitals often changes a share by 10 to 60% of itself, and typically moves a centre by 0.1 eV, or by 0.3 for an early metal's d and 0.7 for a metal's p."}, "notes": ["Our DFT code projects the states on free atoms' orbitals, made orthogonal by Löwdin's method, and our own script averages over energy, so counts and shares are approximate.", "A shell's centre is the mean energy of the middle 80% of its filled states, over all its element's atoms, and its marks are the means around their 10% and 90% points. Its count includes its share of the bonds, so a formally empty shell has one too.", "Energies are from the Fermi level, and states are counted down to −12 eV, or −17 for Ti 3d and Mo 4d. A shell may have gaps between its marks, so its centre is a mean and needn't be a level. Weight in a distant band can pull a mark far out, and the centre too.", "Densities of states are of both spins, and are converged to about 5%, except beside narrow peaks and in dips. Those at the Fermi level are averaged over about 0.1 eV, so beside a steep edge they take in its tail.", "The rest of the states lies in shells that aren't named, such as most elements' outer s, or in no orbital, as between the atoms. Most metals' empty p shells aren't projected on, so their neighbours' counts and shares take in part of that weight."], "values": {"filled_shells": {"Ti 3d": {"electrons_per_atom": 2.8, "centre_eV": -2.27, "lower_mark_eV": -4.3, "upper_mark_eV": -0.6}, "Mo 4d": {"electrons_per_atom": 5.3, "centre_eV": -2.47, "lower_mark_eV": -4.2, "upper_mark_eV": -0.9}, "Rh 4d": {"electrons_per_atom": 8.3, "centre_eV": -3.46, "lower_mark_eV": -4.7, "upper_mark_eV": -1.9}}, "states_at_the_fermi_level_per_eV_per_atom": 0.39, "mean_states_per_eV_per_atom_in_ranges_from_the_fermi_level": {"−1.5 to 0 eV": 0.76, "−0.3 to 0 eV": 0.35, "0 to 0.3 eV": 0.5, "0 to 1.5 eV": 1.1}, "shares_at_the_fermi_level_percent": {"Ti 3d": 39, "Rh 4d": 23, "Mo 4d": 20, "the rest": 18}, "states_at_the_fermi_level_per_eV_per_atom_of_its_element": {"Ti 3d": 0.38, "Mo 4d": 0.2, "Rh 4d": 0.44}}, "structure": {"cell": {"a": 3.115, "c": 15.735}, "sites": [["Ti", "4e", 0, 0, 0.4009], ["Mo", "4e", 0, 0, 0.2021], ["Rh", "2a", 0, 0, 0]], "relaxed_in": "r²SCAN", "starting_structure": "a guess, made by putting other elements into another crystal's structure, and relaxing or resizing it with learned potentials"}, "ground_state": {"method": "r²SCAN", "program": "our DFT code", "energy_above_hull_meV_per_atom": 0, "magnetic_order": "none"}, "notes_on_the_results": {"notes": ["Within 1.5 eV of the Fermi level the density of states, per eV and atom and averaged over about 0.1 eV, is highest (1.98) at +0.85 eV. It stays above half of that from +0.63 to +1.48 eV. Within 1.5 eV of the Fermi level it is lowest (0.33) at −0.10 eV."]}, "run_times": {"this_property": ["Our DFT code, r²SCAN single point with density of states (5 atoms, 12×12×12 k-mesh, 21×21×21 k-mesh for the density of states): 15 s on 16 vCPUs (AMD EPYC)."]}}